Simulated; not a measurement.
{"series": "Reactions with Si2H6 in the gas: exchange of ligands, by its Si–H, at a precursor's Cl", "what_changes": "the precursor, which may be a fragment of one or the product of its earlier exchanges, and may never have been made", "about": "These values are gathered from the members' own records, and the series may have further members that aren't given here. A pair of members is compared in the methods that have both. The methods disagree on it if two put it in opposite orders, each by more than any stated margin, and it's otherwise too close to tell if one is within that margin. Signs are counted likewise. A percentage is null where the mean size is within the margin. Agreement between methods doesn't show that they're right.", "quantities": [{"quantity": "the reaction's enthalpy at 298 K, in kJ/mol", "methods_and_checks": ["Single points in def2-TZVPD in PySCF, on ωB97X-D3(BJ) structures (or in a few cases ωB97X-V's) that the learned potential OrbMol-v2 proposed, with harmonic thermal terms. Each is one reaction of free molecules in the gas, which was listed by rule, and the pair may react faster in another way. Against measurements on small molecules, ωB97M-V missed three of our five marks. Its reaction enthalpies are off by 7 kJ/mol on average (8%) in 27 cases with no transition metal, which passed, and by 20 (24%) in 14 with one, which missed. Its 16 rates of abstraction are off threefold on average, which passed. Its 12 other rates are off twentyfold, and their changes between like cases by 106%, which missed. The worst are its only two of transition metals: Ti(NMe2)4 with NH3 is ten million times too slow, for no known reason, and Fe(CO)4 with H2, which changes spin, 20,000 times too fast. Its 20 activation energies are off by 7 kJ/mol (42%), which missed. In that order CCSD(T), which lacks that Ti case, is off by 6%, 16%, elevenfold, eightfold and 21%. Four more cases have no calculated rate. Nearly all the rates are of silanes and germanes, and none is of Mo, W, Ru, Rh or Ir, nor of an exchange between centres, a silylation, an addition to an oxo or a transfer of O."], "members": [{"member": "Al(CH3)2Cl + Si2H6 → AlH(CH3)2 + SiH3SiH2Cl", "ωB97M-V": 86.7, "PW6B95-D3(BJ)": 87.1, "PBE0-D3(BJ)": 86.9, "r²SCAN-D4": 90.6}, {"member": "AlCl3 + Si2H6 → AlHCl2 + SiH3SiH2Cl", "ωB97M-V": 58.5, "PW6B95-D3(BJ)": 59.2, "PBE0-D3(BJ)": 59.0, "r²SCAN-D4": 63.6}, {"member": "BCl3 + Si2H6 → BHCl2 + SiH3SiH2Cl", "ωB97M-V": -12.2, "PW6B95-D3(BJ)": -12.1, "PBE0-D3(BJ)": -9.8, "r²SCAN-D4": -8.4}, {"member": "Co(tmeda)Cl2 + Si2H6 → CoH(tmeda)Cl + SiH3SiH2Cl (tmeda is tetramethylethylenediamine, C6H16N2) (Co(tmeda)Cl2 as a quartet) (CoH(tmeda)Cl as a quartet)", "ωB97M-V": 95.0, "PW6B95-D3(BJ)": 99.5, "PBE0-D3(BJ)": 97.0, "r²SCAN-D4": 94.2}, {"member": "CoCl2 + Si2H6 → CoHCl + SiH3SiH2Cl (CoCl2 as a quartet) (CoHCl as a quartet)", "ωB97M-V": 70.2, "PW6B95-D3(BJ)": 72.0, "PBE0-D3(BJ)": 68.2, "r²SCAN-D4": 81.8}, {"member": "CrO2Cl2 + Si2H6 → CrH(O)2Cl + SiH3SiH2Cl", "note": "Its own record has doubts.", "ωB97M-V": -12.4, "PW6B95-D3(BJ)": 4.1, "PBE0-D3(BJ)": 5.7, "r²SCAN-D4": 24.1}, {"member": "CuCl + Si2H6 → CuH + SiH3SiH2Cl", "ωB97M-V": 34.5, "PW6B95-D3(BJ)": 33.9, "PBE0-D3(BJ)": 32.4, "r²SCAN-D4": 25.7}, {"member": "GeCl4 + Si2H6 → GeHCl3 + SiH3SiH2Cl", "ωB97M-V": -26.9, "PW6B95-D3(BJ)": -26.5, "PBE0-D3(BJ)": -26.2, "r²SCAN-D4": -25.1}, {"member": "HfCl4 + Si2H6 → HfHCl3 + SiH3SiH2Cl", "ωB97M-V": 109.1, "PW6B95-D3(BJ)": 114.4, "PBE0-D3(BJ)": 113.9, "r²SCAN-D4": 119.2}, {"member": "InCl3 + Si2H6 → InHCl2 + SiH3SiH2Cl", "ωB97M-V": 0.2, "PW6B95-D3(BJ)": 3.5, "PBE0-D3(BJ)": 1.8, "r²SCAN-D4": 2.7}, {"member": "IrCl(CO)3 + Si2H6 → IrH(CO)3 + SiH3SiH2Cl", "ωB97M-V": -17.2, "PW6B95-D3(BJ)": -15.4, "PBE0-D3(BJ)": -18.1, "r²SCAN-D4": -16.8}, {"member": "IrCl3 + Si2H6 → IrHCl2 + SiH3SiH2Cl (IrCl3 as a triplet) (IrHCl2 as a triplet)", "note": "Its own record has doubts.", "ωB97M-V": -115.5, "PBE0-D3(BJ)": -107.0, "r²SCAN-D4": -101.5}, {"member": "Mo((CH3)3CN)2Cl2 + Si2H6 → MoH((CH3)3CN)2Cl + SiH3SiH2Cl", "ωB97M-V": 32.4, "PW6B95-D3(BJ)": 42.1, "PBE0-D3(BJ)": 42.4, "r²SCAN-D4": 48.0}, {"member": "MoCl4 + Si2H6 → MoHCl3 + SiH3SiH2Cl (MoCl4 as a triplet) (MoHCl3 as a triplet)", "ωB97M-V": 12.3, "PW6B95-D3(BJ)": 24.5, "PBE0-D3(BJ)": 21.9, "r²SCAN-D4": 28.1}, {"member": "MoCl5 + Si2H6 → MoHCl4 + SiH3SiH2Cl", "ωB97M-V": -40.0, "PW6B95-D3(BJ)": -24.5, "PBE0-D3(BJ)": -27.8, "r²SCAN-D4": -15.3}, {"member": "MoCp2Cl2 + Si2H6 → MoHCp2Cl + SiH3SiH2Cl (Cp is cyclopentadienyl, C5H5)", "ωB97M-V": -38.6, "PW6B95-D3(BJ)": -34.1, "PBE0-D3(BJ)": -43.0, "r²SCAN-D4": -39.1}, {"member": "MoO2Cl2 + Si2H6 → MoH(O)2Cl + SiH3SiH2Cl", "ωB97M-V": 34.6, "PW6B95-D3(BJ)": 44.8, "PBE0-D3(BJ)": 45.3, "r²SCAN-D4": 54.4}, {"member": "MoOCl3 + Si2H6 → MoH(O)Cl2 + SiH3SiH2Cl", "ωB97M-V": -4.9, "PW6B95-D3(BJ)": 5.9, "PBE0-D3(BJ)": 4.6, "r²SCAN-D4": 12.7}, {"member": "MoOCl4 + Si2H6 → MoH(O)Cl3 + SiH3SiH2Cl", "note": "Its own record has doubts.", "ωB97M-V": -45.7, "PW6B95-D3(BJ)": -29.8, "PBE0-D3(BJ)": -32.1, "r²SCAN-D4": -17.4}, {"member": "Nb(CH3)3Cl2 + Si2H6 → NbH(CH3)3Cl + SiH3SiH2Cl", "ωB97M-V": 74.9, "PW6B95-D3(BJ)": 83.1, "PBE0-D3(BJ)": 79.3, "r²SCAN-D4": 87.7}, {"member": "NbCl5 + Si2H6 → NbHCl4 + SiH3SiH2Cl", "ωB97M-V": 7.8, "PW6B95-D3(BJ)": 19.9, "PBE0-D3(BJ)": 17.4, "r²SCAN-D4": 28.1}, {"member": "Ni(tmeda)Cl2 + Si2H6 → NiH(tmeda)Cl + SiH3SiH2Cl (tmeda is tetramethylethylenediamine, C6H16N2) (Ni(tmeda)Cl2 as a triplet) (NiH(tmeda)Cl as a triplet)", "note": "Its own record has doubts.", "ωB97M-V": 82.7, "PW6B95-D3(BJ)": 86.1, "PBE0-D3(BJ)": 84.0, "r²SCAN-D4": 81.7}, {"member": "NiCl2 + Si2H6 → NiHCl + SiH3SiH2Cl (NiCl2 as a triplet) (NiHCl as a triplet)", "note": "Its own record has doubts.", "ωB97M-V": 55.8, "PW6B95-D3(BJ)": 63.3, "PBE0-D3(BJ)": 59.9, "r²SCAN-D4": 73.3}, {"member": "PtCl2(CO)2 + Si2H6 → PtHCl(CO)2 + SiH3SiH2Cl", "note": "Its own record has doubts.", "ωB97M-V": -67.6, "PW6B95-D3(BJ)": -60.4, "PBE0-D3(BJ)": -60.5, "r²SCAN-D4": -55.4}, {"member": "ReCl5 + Si2H6 → ReHCl4 + SiH3SiH2Cl (ReCl5 as a triplet) (ReHCl4 as a triplet)", "note": "Its own record has doubts.", "ωB97M-V": -31.2, "PW6B95-D3(BJ)": -20.2, "PBE0-D3(BJ)": -22.6, "r²SCAN-D4": -15.9}, {"member": "RhCl(CO)2 + Si2H6 → RhH(CO)2 + SiH3SiH2Cl", "note": "Its own record has doubts.", "ωB97M-V": -5.3, "PW6B95-D3(BJ)": -1.6, "PBE0-D3(BJ)": 0.6, "r²SCAN-D4": 10.4}, {"member": "RhCl(PF3)2 + Si2H6 → RhH(PF3)2 + SiH3SiH2Cl", "note": "Its own record has doubts.", "ωB97M-V": 5.1, "PW6B95-D3(BJ)": 10.9, "PBE0-D3(BJ)": 10.4, "r²SCAN-D4": 21.9}, {"member": "RhCl3 + Si2H6 → RhHCl2 + SiH3SiH2Cl (RhHCl2 as a triplet)", "note": "Its own record has doubts.", "ωB97M-V": -108.9, "PW6B95-D3(BJ)": -101.6, "PBE0-D3(BJ)": -111.0, "r²SCAN-D4": -107.5}, {"member": "RuCl2(CO)3 + Si2H6 → RuHCl(CO)3 + SiH3SiH2Cl", "note": "Its own record has doubts.", "ωB97M-V": -76.4, "PW6B95-D3(BJ)": -69.2, "PBE0-D3(BJ)": -68.5, "r²SCAN-D4": -60.0}, {"member": "RuCl4 + Si2H6 → RuHCl3 + SiH3SiH2Cl", "note": "Its own record has doubts.", "ωB97M-V": -72.4, "PW6B95-D3(BJ)": -61.9, "PBE0-D3(BJ)": -65.2, "r²SCAN-D4": -55.4}, {"member": "ScCl3 + Si2H6 → ScHCl2 + SiH3SiH2Cl", "ωB97M-V": 128.6, "PW6B95-D3(BJ)": 136.7, "PBE0-D3(BJ)": 136.3, "r²SCAN-D4": 143.5}, {"member": "ScCp2Cl + Si2H6 → ScHCp2 + SiH3SiH2Cl (Cp is cyclopentadienyl, C5H5)", "ωB97M-V": 127.3, "PW6B95-D3(BJ)": 133.8, "PBE0-D3(BJ)": 131.3, "r²SCAN-D4": 136.0}, {"member": "SiCl(CH3)3 + Si2H6 → SiH(CH3)3 + SiH3SiH2Cl", "ωB97M-V": 30.1, "PW6B95-D3(BJ)": 28.2, "PBE0-D3(BJ)": 29.4, "r²SCAN-D4": 30.6}, {"member": "SiCl4 + Si2H6 → SiHCl3 + SiH3SiH2Cl", "ωB97M-V": 2.3, "PW6B95-D3(BJ)": 1.1, "PBE0-D3(BJ)": 1.7, "r²SCAN-D4": 3.4}, {"member": "SiHCl3 + Si2H6 → SiH2Cl2 + SiH3SiH2Cl", "ωB97M-V": 9.0, "PW6B95-D3(BJ)": 8.2, "PBE0-D3(BJ)": 8.8, "r²SCAN-D4": 10.7}, {"member": "SnCl2 + Si2H6 → SnHCl + SiH3SiH2Cl", "ωB97M-V": 60.8, "PW6B95-D3(BJ)": 67.1, "PBE0-D3(BJ)": 64.5, "r²SCAN-D4": 68.8}, {"member": "SnCl4 + Si2H6 → SnHCl3 + SiH3SiH2Cl", "ωB97M-V": -18.2, "PW6B95-D3(BJ)": -15.9, "PBE0-D3(BJ)": -16.9, "r²SCAN-D4": -14.9}, {"member": "Ta(CH3)3Cl2 + Si2H6 → TaH(CH3)3Cl + SiH3SiH2Cl", "ωB97M-V": 93.2, "PW6B95-D3(BJ)": 99.1, "PBE0-D3(BJ)": 95.7, "r²SCAN-D4": 102.0}, {"member": "TaCl5 + Si2H6 → TaHCl4 + SiH3SiH2Cl", "ωB97M-V": 30.5, "PW6B95-D3(BJ)": 38.3, "PBE0-D3(BJ)": 35.7, "r²SCAN-D4": 42.5}, {"member": "Ti(CH3)Cl3 + Si2H6 → TiH(CH3)Cl2 + SiH3SiH2Cl", "ωB97M-V": 97.0, "PW6B95-D3(BJ)": 107.3, "PBE0-D3(BJ)": 107.8, "r²SCAN-D4": 117.0}, {"member": "Ti(N(CH3)2)2Cl2 + Si2H6 → TiH(N(CH3)2)2Cl + SiH3SiH2Cl", "ωB97M-V": 100.3, "PW6B95-D3(BJ)": 108.6, "PBE0-D3(BJ)": 109.2, "r²SCAN-D4": 116.3}, {"member": "TiCl4 + Si2H6 → TiHCl3 + SiH3SiH2Cl", "ωB97M-V": 74.5, "PW6B95-D3(BJ)": 88.0, "PBE0-D3(BJ)": 89.1, "r²SCAN-D4": 101.0}, {"member": "TiCpCl3 + Si2H6 → TiHCpCl2 + SiH3SiH2Cl (Cp is cyclopentadienyl, C5H5)", "ωB97M-V": 55.6, "PW6B95-D3(BJ)": 68.4, "PBE0-D3(BJ)": 67.9, "r²SCAN-D4": 78.1}, {"member": "VCl4 + Si2H6 → VHCl3 + SiH3SiH2Cl", "ωB97M-V": 34.6, "PW6B95-D3(BJ)": 49.1, "PBE0-D3(BJ)": 49.6, "r²SCAN-D4": 63.7}, {"member": "VOCl3 + Si2H6 → VH(O)Cl2 + SiH3SiH2Cl", "ωB97M-V": 33.4, "PW6B95-D3(BJ)": 48.6, "PBE0-D3(BJ)": 50.0, "r²SCAN-D4": 65.0}, {"member": "WCl5 + Si2H6 → WHCl4 + SiH3SiH2Cl", "note": "Its own record has doubts.", "ωB97M-V": -6.9, "PW6B95-D3(BJ)": 3.2, "PBE0-D3(BJ)": -0.2, "r²SCAN-D4": 7.7}, {"member": "WCl6 + Si2H6 → WHCl5 + SiH3SiH2Cl", "note": "Its own record has doubts.", "ωB97M-V": -18.7, "PW6B95-D3(BJ)": 1.8, "PBE0-D3(BJ)": -1.3, "r²SCAN-D4": 17.4}, {"member": "WO2Cl2 + Si2H6 → WH(O)2Cl + SiH3SiH2Cl", "ωB97M-V": 36.6, "PW6B95-D3(BJ)": 44.8, "PBE0-D3(BJ)": 45.0, "r²SCAN-D4": 52.6}, {"member": "WOCl4 + Si2H6 → WH(O)Cl3 + SiH3SiH2Cl", "note": "Its own record has doubts.", "ωB97M-V": -15.4, "PW6B95-D3(BJ)": -5.1, "PBE0-D3(BJ)": -7.3, "r²SCAN-D4": 1.6}, {"member": "YCl3 + Si2H6 → YHCl2 + SiH3SiH2Cl", "ωB97M-V": 142.3, "PW6B95-D3(BJ)": 147.9, "PBE0-D3(BJ)": 146.7, "r²SCAN-D4": 151.6}, {"member": "ZnCl2 + Si2H6 → ZnHCl + SiH3SiH2Cl", "ωB97M-V": 22.5, "PW6B95-D3(BJ)": 25.9, "PBE0-D3(BJ)": 25.2, "r²SCAN-D4": 23.5}, {"member": "ZrCl4 + Si2H6 → ZrHCl3 + SiH3SiH2Cl", "ωB97M-V": 108.9, "PW6B95-D3(BJ)": 115.7, "PBE0-D3(BJ)": 115.5, "r²SCAN-D4": 121.2}], "agreement": {"margin": 4.0, "all methods": {"on_each_member's_sign": {"agree": 44, "disagree": 5, "too_close_to_tell": 3}, "on_each_pair's_order": {"agree": 1195, "disagree": 33, "too_close_to_tell": 98}}, "PBE0-D3(BJ) against ωB97M-V": {"on_each_member's_sign": {"agree": 45, "disagree": 2, "too_close_to_tell": 5}, "on_each_pair's_order": {"agree": 1245, "disagree": 5, "too_close_to_tell": 76}, "mean_difference": 5.96, "mean_absolute_difference_as_percent_of_the_mean_size": 12.5, "mean_absolute_difference_in_changes_between_members_as_percent_of_their_mean_size": 9.0}, "r²SCAN-D4 against ωB97M-V": {"on_each_member's_sign": {"agree": 44, "disagree": 5, "too_close_to_tell": 3}, "on_each_pair's_order": {"agree": 1202, "disagree": 33, "too_close_to_tell": 91}, "mean_difference": 12.6, "mean_absolute_difference_as_percent_of_the_mean_size": 25.3, "mean_absolute_difference_in_changes_between_members_as_percent_of_their_mean_size": 16.3}, "PW6B95-D3(BJ) against ωB97M-V": {"on_each_member's_sign": {"agree": 44, "disagree": 2, "too_close_to_tell": 5}, "on_each_pair's_order": {"agree": 1187, "disagree": 5, "too_close_to_tell": 83}, "mean_difference": 7.24, "mean_absolute_difference_as_percent_of_the_mean_size": 14.7, "mean_absolute_difference_in_changes_between_members_as_percent_of_their_mean_size": 9.0}}}, {"quantity": "the enthalpy of the fastest path's highest saddle over the free reactants at 298 K, in kJ/mol", "methods_and_checks": ["Single points in def2-TZVPD in PySCF, on ωB97X-D3(BJ) structures (or in a few cases ωB97X-V's) that the learned potential OrbMol-v2 proposed, with harmonic thermal terms. Each is one reaction of free molecules in the gas, which was listed by rule, and the pair may react faster in another way. Against measurements on small molecules, ωB97M-V missed three of our five marks. Its reaction enthalpies are off by 7 kJ/mol on average (8%) in 27 cases with no transition metal, which passed, and by 20 (24%) in 14 with one, which missed. Its 16 rates of abstraction are off threefold on average, which passed. Its 12 other rates are off twentyfold, and their changes between like cases by 106%, which missed. The worst are its only two of transition metals: Ti(NMe2)4 with NH3 is ten million times too slow, for no known reason, and Fe(CO)4 with H2, which changes spin, 20,000 times too fast. Its 20 activation energies are off by 7 kJ/mol (42%), which missed. In that order CCSD(T), which lacks that Ti case, is off by 6%, 16%, elevenfold, eightfold and 21%. Four more cases have no calculated rate. Nearly all the rates are of silanes and germanes, and none is of Mo, W, Ru, Rh or Ir, nor of an exchange between centres, a silylation, an addition to an oxo or a transfer of O."], "members": [{"member": "Al(CH3)2Cl + Si2H6 → AlH(CH3)2 + SiH3SiH2Cl", "ωB97M-V": 77.9, "PW6B95-D3(BJ)": 68.1, "PBE0-D3(BJ)": 65.2, "r²SCAN-D4": 69.7}, {"member": "AlCl3 + Si2H6 → AlHCl2 + SiH3SiH2Cl", "ωB97M-V": 61.7, "PW6B95-D3(BJ)": 51.8, "PBE0-D3(BJ)": 49.3, "r²SCAN-D4": 55.6}, {"member": "BCl3 + Si2H6 → BHCl2 + SiH3SiH2Cl", "ωB97M-V": 92.7, "PW6B95-D3(BJ)": 86.9, "PBE0-D3(BJ)": 82.5, "r²SCAN-D4": 91.3}, {"member": "Co(tmeda)Cl2 + Si2H6 → CoH(tmeda)Cl + SiH3SiH2Cl (tmeda is tetramethylethylenediamine, C6H16N2) (Co(tmeda)Cl2 as a quartet) (CoH(tmeda)Cl as a quartet)", "ωB97M-V": 96.1, "PW6B95-D3(BJ)": 87.6, "PBE0-D3(BJ)": 88.0, "r²SCAN-D4": 89.9}, {"member": "CoCl2 + Si2H6 → CoHCl + SiH3SiH2Cl (CoCl2 as a quartet) (CoHCl as a quartet)", "ωB97M-V": 55.1, "PW6B95-D3(BJ)": 37.5, "PBE0-D3(BJ)": 36.9, "r²SCAN-D4": 30.8}, {"member": "CrO2Cl2 + Si2H6 → CrH(O)2Cl + SiH3SiH2Cl", "note": "Its own record has doubts.", "ωB97M-V": 97.7, "PW6B95-D3(BJ)": 93.8, "PBE0-D3(BJ)": 90.6, "r²SCAN-D4": 99.8}, {"member": "CuCl + Si2H6 → CuH + SiH3SiH2Cl", "ωB97M-V": 13.3, "PW6B95-D3(BJ)": 7.2, "PBE0-D3(BJ)": -1.8, "r²SCAN-D4": -44.6}, {"member": "GeCl4 + Si2H6 → GeHCl3 + SiH3SiH2Cl", "ωB97M-V": 170.1, "PW6B95-D3(BJ)": 158.9, "PBE0-D3(BJ)": 155.2, "r²SCAN-D4": 158.4}, {"member": "HfCl4 + Si2H6 → HfHCl3 + SiH3SiH2Cl", "ωB97M-V": 109.6, "PW6B95-D3(BJ)": 99.2, "PBE0-D3(BJ)": 101.5, "r²SCAN-D4": 110.9}, {"member": "InCl3 + Si2H6 → InHCl2 + SiH3SiH2Cl", "ωB97M-V": 65.9, "PW6B95-D3(BJ)": 61.3, "PBE0-D3(BJ)": 56.9, "r²SCAN-D4": 58.8}, {"member": "IrCl(CO)3 + Si2H6 → IrH(CO)3 + SiH3SiH2Cl", "ωB97M-V": 31.2, "PW6B95-D3(BJ)": 38.6, "PBE0-D3(BJ)": 27.6, "r²SCAN-D4": 30.8}, {"member": "IrCl3 + Si2H6 → IrHCl2 + SiH3SiH2Cl (IrCl3 as a triplet) (IrHCl2 as a triplet)", "note": "Its own record has doubts.", "ωB97M-V": -88.0, "PW6B95-D3(BJ)": -96.3, "PBE0-D3(BJ)": -106.0, "r²SCAN-D4": -115.2}, {"member": "Mo((CH3)3CN)2Cl2 + Si2H6 → MoH((CH3)3CN)2Cl + SiH3SiH2Cl", "ωB97M-V": 78.2, "PW6B95-D3(BJ)": 72.2, "PBE0-D3(BJ)": 70.0, "r²SCAN-D4": 80.9}, {"member": "MoCl4 + Si2H6 → MoHCl3 + SiH3SiH2Cl (MoCl4 as a triplet) (MoHCl3 as a triplet)", "ωB97M-V": 88.7, "PW6B95-D3(BJ)": 81.6, "PBE0-D3(BJ)": 80.2, "r²SCAN-D4": 87.7}, {"member": "MoCl5 + Si2H6 → MoHCl4 + SiH3SiH2Cl", "ωB97M-V": 44.6, "PW6B95-D3(BJ)": 38.9, "PBE0-D3(BJ)": 39.5, "r²SCAN-D4": 52.5}, {"member": "MoCp2Cl2 + Si2H6 → MoHCp2Cl + SiH3SiH2Cl (Cp is cyclopentadienyl, C5H5)", "ωB97M-V": 123.8, "PW6B95-D3(BJ)": 115.4, "PBE0-D3(BJ)": 125.5, "r²SCAN-D4": 128.0}, {"member": "MoO2Cl2 + Si2H6 → MoH(O)2Cl + SiH3SiH2Cl", "ωB97M-V": 107.3, "PW6B95-D3(BJ)": 102.5, "PBE0-D3(BJ)": 99.0, "r²SCAN-D4": 106.7}, {"member": "MoOCl3 + Si2H6 → MoH(O)Cl2 + SiH3SiH2Cl", "ωB97M-V": 51.0, "PW6B95-D3(BJ)": 49.6, "PBE0-D3(BJ)": 43.5, "r²SCAN-D4": 53.0}, {"member": "MoOCl4 + Si2H6 → MoH(O)Cl3 + SiH3SiH2Cl", "note": "Its own record has doubts.", "ωB97M-V": 67.5, "PW6B95-D3(BJ)": 62.1, "PBE0-D3(BJ)": 64.6, "r²SCAN-D4": 76.2}, {"member": "Nb(CH3)3Cl2 + Si2H6 → NbH(CH3)3Cl + SiH3SiH2Cl", "ωB97M-V": 98.3, "PW6B95-D3(BJ)": 89.0, "PBE0-D3(BJ)": 86.6, "r²SCAN-D4": 95.2}, {"member": "NbCl5 + Si2H6 → NbHCl4 + SiH3SiH2Cl", "ωB97M-V": 65.2, "PW6B95-D3(BJ)": 60.2, "PBE0-D3(BJ)": 59.9, "r²SCAN-D4": 70.9}, {"member": "Ni(tmeda)Cl2 + Si2H6 → NiH(tmeda)Cl + SiH3SiH2Cl (tmeda is tetramethylethylenediamine, C6H16N2) (Ni(tmeda)Cl2 as a triplet) (NiH(tmeda)Cl as a triplet)", "note": "Its own record has doubts.", "ωB97M-V": 77.3, "PW6B95-D3(BJ)": 66.6, "PBE0-D3(BJ)": 69.4, "r²SCAN-D4": 66.6}, {"member": "NiCl2 + Si2H6 → NiHCl + SiH3SiH2Cl (NiCl2 as a triplet) (NiHCl as a triplet)", "note": "Its own record has doubts.", "ωB97M-V": 36.2, "PW6B95-D3(BJ)": 25.6, "PBE0-D3(BJ)": 23.6, "r²SCAN-D4": 19.3}, {"member": "ReCl5 + Si2H6 → ReHCl4 + SiH3SiH2Cl (ReCl5 as a triplet) (ReHCl4 as a triplet)", "note": "Its own record has doubts.", "ωB97M-V": 37.5, "PW6B95-D3(BJ)": 36.9, "PBE0-D3(BJ)": 36.1, "r²SCAN-D4": 43.6}, {"member": "RhCl(PF3)2 + Si2H6 → RhH(PF3)2 + SiH3SiH2Cl", "note": "Its own record has doubts.", "ωB97M-V": -61.7, "PW6B95-D3(BJ)": -66.5, "PBE0-D3(BJ)": -69.5, "r²SCAN-D4": -66.8}, {"member": "RuCl2(CO)3 + Si2H6 → RuHCl(CO)3 + SiH3SiH2Cl", "note": "Its own record has doubts.", "ωB97M-V": -62.2, "PW6B95-D3(BJ)": -54.7, "PBE0-D3(BJ)": -51.8, "r²SCAN-D4": -36.8}, {"member": "RuCl4 + Si2H6 → RuHCl3 + SiH3SiH2Cl", "note": "Its own record has doubts.", "ωB97M-V": 54.1, "PW6B95-D3(BJ)": 50.0, "PBE0-D3(BJ)": 43.9, "r²SCAN-D4": 51.8}, {"member": "SiCl(CH3)3 + Si2H6 → SiH(CH3)3 + SiH3SiH2Cl", "ωB97M-V": 181.4, "PW6B95-D3(BJ)": 173.1, "PBE0-D3(BJ)": 173.5, "r²SCAN-D4": 178.0}, {"member": "SiCl4 + Si2H6 → SiHCl3 + SiH3SiH2Cl", "ωB97M-V": 180.6, "PW6B95-D3(BJ)": 167.3, "PBE0-D3(BJ)": 162.9, "r²SCAN-D4": 170.0}, {"member": "SiHCl3 + Si2H6 → SiH2Cl2 + SiH3SiH2Cl", "ωB97M-V": 178.8, "PW6B95-D3(BJ)": 167.1, "PBE0-D3(BJ)": 164.5, "r²SCAN-D4": 171.2}, {"member": "SnCl2 + Si2H6 → SnHCl + SiH3SiH2Cl", "ωB97M-V": 72.9, "PW6B95-D3(BJ)": 64.9, "PBE0-D3(BJ)": 60.0, "r²SCAN-D4": 62.7}, {"member": "SnCl4 + Si2H6 → SnHCl3 + SiH3SiH2Cl", "ωB97M-V": 127.6, "PW6B95-D3(BJ)": 116.6, "PBE0-D3(BJ)": 111.7, "r²SCAN-D4": 112.7}, {"member": "Ta(CH3)3Cl2 + Si2H6 → TaH(CH3)3Cl + SiH3SiH2Cl", "ωB97M-V": 106.4, "PW6B95-D3(BJ)": 97.7, "PBE0-D3(BJ)": 96.5, "r²SCAN-D4": 104.9}, {"member": "TaCl5 + Si2H6 → TaHCl4 + SiH3SiH2Cl", "ωB97M-V": 72.2, "PW6B95-D3(BJ)": 67.7, "PBE0-D3(BJ)": 67.0, "r²SCAN-D4": 76.5}, {"member": "Ti(CH3)Cl3 + Si2H6 → TiH(CH3)Cl2 + SiH3SiH2Cl", "ωB97M-V": 115.1, "PW6B95-D3(BJ)": 107.1, "PBE0-D3(BJ)": 101.9, "r²SCAN-D4": 111.1}, {"member": "Ti(N(CH3)2)2Cl2 + Si2H6 → TiH(N(CH3)2)2Cl + SiH3SiH2Cl", "ωB97M-V": 117.5, "PW6B95-D3(BJ)": 106.5, "PBE0-D3(BJ)": 105.0, "r²SCAN-D4": 113.2}, {"member": "TiCl4 + Si2H6 → TiHCl3 + SiH3SiH2Cl", "ωB97M-V": 119.3, "PW6B95-D3(BJ)": 110.1, "PBE0-D3(BJ)": 107.1, "r²SCAN-D4": 116.2}, {"member": "TiCpCl3 + Si2H6 → TiHCpCl2 + SiH3SiH2Cl (Cp is cyclopentadienyl, C5H5)", "ωB97M-V": 105.2, "PW6B95-D3(BJ)": 95.3, "PBE0-D3(BJ)": 93.1, "r²SCAN-D4": 103.5}, {"member": "VCl4 + Si2H6 → VHCl3 + SiH3SiH2Cl", "ωB97M-V": 100.3, "PW6B95-D3(BJ)": 93.1, "PBE0-D3(BJ)": 91.6, "r²SCAN-D4": 99.7}, {"member": "VOCl3 + Si2H6 → VH(O)Cl2 + SiH3SiH2Cl", "ωB97M-V": 95.2, "PW6B95-D3(BJ)": 88.3, "PBE0-D3(BJ)": 86.2, "r²SCAN-D4": 95.2}, {"member": "WCl5 + Si2H6 → WHCl4 + SiH3SiH2Cl", "note": "Its own record has doubts.", "ωB97M-V": 50.5, "PW6B95-D3(BJ)": 45.5, "PBE0-D3(BJ)": 45.4, "r²SCAN-D4": 57.8}, {"member": "WCl6 + Si2H6 → WHCl5 + SiH3SiH2Cl", "note": "Its own record has doubts.", "ωB97M-V": 74.9, "PW6B95-D3(BJ)": 77.3, "PBE0-D3(BJ)": 79.9, "r²SCAN-D4": 98.9}, {"member": "WO2Cl2 + Si2H6 → WH(O)2Cl + SiH3SiH2Cl", "ωB97M-V": 99.6, "PW6B95-D3(BJ)": 92.7, "PBE0-D3(BJ)": 91.6, "r²SCAN-D4": 100.1}, {"member": "WOCl4 + Si2H6 → WH(O)Cl3 + SiH3SiH2Cl", "note": "Its own record has doubts.", "ωB97M-V": 72.8, "PW6B95-D3(BJ)": 67.0, "PBE0-D3(BJ)": 69.2, "r²SCAN-D4": 80.1}, {"member": "ZnCl2 + Si2H6 → ZnHCl + SiH3SiH2Cl", "ωB97M-V": 90.9, "PW6B95-D3(BJ)": 81.5, "PBE0-D3(BJ)": 80.0, "r²SCAN-D4": 79.9}, {"member": "ZrCl4 + Si2H6 → ZrHCl3 + SiH3SiH2Cl", "ωB97M-V": 108.9, "PW6B95-D3(BJ)": 98.7, "PBE0-D3(BJ)": 100.3, "r²SCAN-D4": 110.7}], "agreement": {"margin": 4.0, "all methods": {"on_each_member's_sign": {"agree": 45, "disagree": 1}, "on_each_pair's_order": {"agree": 913, "disagree": 21, "too_close_to_tell": 101}}, "PW6B95-D3(BJ) against ωB97M-V": {"on_each_member's_sign": {"agree": 46, "disagree": 0}, "on_each_pair's_order": {"agree": 954, "disagree": 3, "too_close_to_tell": 78}, "mean_difference": -6.91, "mean_absolute_difference_as_percent_of_the_mean_size": 8.6, "mean_absolute_difference_in_changes_between_members_as_percent_of_their_mean_size": 8.3}, "PBE0-D3(BJ) against ωB97M-V": {"on_each_member's_sign": {"agree": 45, "disagree": 0, "too_close_to_tell": 1}, "on_each_pair's_order": {"agree": 951, "disagree": 3, "too_close_to_tell": 81}, "mean_difference": -8.81, "mean_absolute_difference_as_percent_of_the_mean_size": 10.8, "mean_absolute_difference_in_changes_between_members_as_percent_of_their_mean_size": 10.4}, "r²SCAN-D4 against ωB97M-V": {"on_each_member's_sign": {"agree": 45, "disagree": 1}, "on_each_pair's_order": {"agree": 924, "disagree": 19, "too_close_to_tell": 92}, "mean_difference": -3.3, "mean_absolute_difference_as_percent_of_the_mean_size": 9.2, "mean_absolute_difference_in_changes_between_members_as_percent_of_their_mean_size": 21.4}}}]}